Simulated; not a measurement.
{"material": "Pmmn Ag₃Sn(100) on P6/mmm Li₃N(11-20)", "family": "metals on semiconductors and insulators", "design": {"substrate": "Li3N", "film": "Ag3Sn", "fit": 1}, "method": "One abrupt interface between two stoichiometric slabs in vacuum, at 0 K, with the film strained to the substrate. Indices are on the axes of each space group's standard setting. Each crystal was relaxed beforehand in r²SCAN+rVV10 in VASP. The learned potential PET-MAD ranked its faces and endings, and with D3 chose the arrangement, and but for magnetic metals and some other magnets set the film's thinning and inner displacements and each slab's far face, which DFT holds as they are. r²SCAN+rVV10 in our DFT code (PAW, 480 eV, dipole correction) relaxed up to 6 Å on each side of the interface, and the same atoms of each slab alone, for up to three pairs of endings. The values are those of the pair with the highest work of separation less the cost of its two cuts, which is the potential's less what the bare slabs gain in DFT. Band edges are those of the unstrained bulk crystals in HSE06, plus any spin–orbit shift from r²SCAN in VASP, lined up by the atoms' potentials in each slab's middle, and followed to the interface along any field there.", "check_against_measurements": {"summary": "The barriers were compared with published measurements on 249 pairs, whatever face was measured and with a pair's two barriers related by its measured gap, and were 0.45 eV off for electrons and 0.53 for holes (root mean square), with the largest misses on wide gaps. Their differences between two substrates under one metal beat predicting none, though for electrons only narrowly without the gaps of over 5 eV, but those between two metals on one substrate didn't: they were 0.44 eV off against 0.38, though 70% of those measured at 0.2 eV or more had the right sign. The works were compared with those of 62 pairs, mostly from liquid drops on ceramics or glass and then raised by 28% (the median by which the solid metals' calculated surface energies exceed their liquids' measured surface tensions), and were 0.76 J/m² too high on average, most of all on nitrides, SiC and diamond, and their differences were worse than predicting none (1.04 against 0.54 J/m²). The dipole is unchecked. Where two metals' barriers were calculated to differ by 0.65 eV or more, the measured difference was typically a third of that, so a ranking of metals is the calculation's, and may not hold in real contacts. The 25 electron barriers that were calculated at 0.6 eV or less, with 1.5 eV or more for holes, were 0.5 eV too low on average. About a fifth of the library was added after this comparison: most of its magnets, ordered alloys and semimetals, every crystal of over 24 atoms, and those with Pr, Nd or a noble gas. Eleven electron barriers with those metals, seven of them Cr's, were then 0.77 eV off, or 0.43 without Cr on BN, which was 2.2 eV too low. Three more were stopped unfinished.", "properties": {"electron barrier": {"bar": "missed, with an error in a change of substrate of 0.63 eV, against a bar of 0.40 and 1.31 for predicting no change", "least_change_taken_as_resolved": "0.65 eV"}, "hole barrier": {"bar": "missed, with an error in a change of substrate of 0.80 eV, against a bar of 0.40 and 1.71 for predicting no change", "least_change_taken_as_resolved": "0.8 eV"}}, "failed": {"a barrier's change between two metals on one substrate": "an error of 0.44 eV, against a bar of 0.40 and 0.38 for predicting no change", "work of separation": "an error in a change of 1.04 J/m², against a bar of 0.45 and 0.54 for predicting no change"}}, "warnings": ["Nothing tests how far the two crystals would react in time, or whether this interface could be grown. Other faces, endings or oxygen contents can give very different values."], "caution": "Some of these results are doubtful; see the notes after them.", "substrate": {"formula": "Li3N", "space_group": "P6/mmm", "lattice_lengths_A": [3.611, 3.611, 3.853], "face": "(11-20)", "cells_in_the_ending": 1, "outer_planes_before_relaxing": "Li₃N, Li₃N at 1.8 Å", "on_the_relaxed_bare_face": "each element's outermost atom lies at a depth of 0.0 Å for Li and 0.3 Å for N", "hse06_gap_eV": 2.01, "r2scan_rvv10_gap_without_spin_orbit_coupling_eV": 1.44, "spin_orbit_coupling_included": false, "bare_ionisation_energy_eV": 4.4, "bare_electron_affinity_eV": 2.39}, "film": {"formula": "Ag3Sn", "space_group": "Pmmn", "lattice_lengths_A": [4.764, 6.022, 5.165], "face": "(100)", "cells_in_the_ending": 1, "outer_planes_before_relaxing": "Ag₃Sn, Ag₃Sn at 2.4 Å", "on_the_relaxed_bare_face": "each element's outermost atom lies at a depth of 0.0 Å for Sn and 0.1 Å for Ag", "note": "The lattice lengths are the unstrained crystal's, and the bare levels the strained film's.", "bare_work_function_eV": 4.52}, "fit": "3 cells of Ag₃Sn(100) on 4 of Li₃N(11-20), with [010] along [1-100], in 96.4 Å² and 268 atoms; the film is strained by +3.9% and −0.5% in the plane and −1.5% along its normal", "values": {"electron_barrier_eV": 0.57, "hole_barrier_eV": 1.44, "work_of_separation_J_per_m2": 1.27, "shortest_distance_across_A": 2.19, "interface_dipole_eV": 1.55}, "standard_errors": {}, "definitions": {"electron_barrier_eV": "The substrate's conduction edge less the Fermi level.", "hole_barrier_eV": "The Fermi level less the substrate's valence edge.", "work_of_separation_J_per_m2": "The energy to part the interface into two relaxed slabs, with the film still strained.", "shortest_distance_across_A": "The shortest distance between an atom of the substrate and one of the film.", "interface_dipole_eV": "How far joining raises the film's levels against the substrate's, from where a common vacuum level puts them."}, "search": ["the learned potential PET-MAD, with D3's dispersion, relaxed 32 placings, and has a work of separation of 1.54 J/m² for this one", "Li₃N ends, before relaxing and in one cell of its face, in Li₃N, Li₃N at 1.8 Å", "Ag₃Sn ends, before relaxing and in one cell of its face, in Ag₃Sn, Ag₃Sn at 2.4 Å"], "other_endings": [], "bonding": "shortest distance across 2.19 Å (Sn–N, the film's atom first); contacts within 1.17 times their covalent radii and 0.7 Å of both atoms' shortest: Sn–N 3.1 per nm² at 2.19–2.23 Å, Ag–N 1.0 per nm² at 2.31 Å, Sn–Li 8.3 per nm² at 2.60–2.85 Å, Ag–Li 22.8 per nm² at 2.60–3.15 Å", "structure": {"cell_A": [[0.0, 6.254, 0.0], [-15.413, 0.0, 0.0], [0.0, 0.0, 48.0]], "symbols": "Li Li Li N Li Li Li N Li Li Li N Li Li Li N Li Li Li N Li Li Li N Li Li Li N Li Li Li N Li Li Li N Li Li Li N Li Li Li N Li Li Li N Li Li Li N Li Li Li N Li Li Li N Li Li Li N Li Li Li N Li Li Li N Li Li Li N Li Li Li N Li Li Li N Li Li Li N Li Li Li N Li Li Li N Li Li Li N Li Li Li N Li Li Li N Li Li Li N Li Li Li N Li Li Li N Li Li Li N Li Li Li N Li Li Li N Li Li Li N Li Li Li N Li Li Li N Li Li Li N Li Li Li N Li Li Li N Li Li Li N Li Li Li N Li Li Li N Li Li Li N Li Li Li N Li Li Li N Li Li Li N Li Li Li N Li Li Li N Li Li Li N Li Li Li N Li Li Li N Li Li Li N Ag Ag Ag Sn Ag Ag Ag Sn Ag Ag Ag Sn Ag Ag Ag Sn Ag Ag Ag Sn Ag Ag Ag Sn Ag Ag Ag Sn Ag Ag Ag Sn Ag Ag Ag Sn Ag Ag Ag Sn Ag Ag Ag Sn Ag Ag Ag Sn Ag Ag Ag Sn Ag Ag Ag Sn Ag Ag Ag Sn", "substrate_atoms": 208, "positions_from_the_learned_potential_A": [[-11.57, 6.25, 7.19], [-9.64, 4.4, 7.24], [-9.63, 1.85, 7.24], [-9.64, 6.25, 7.48], [-11.57, 3.12, 8.97], [-9.65, 1.03, 9.12], [-9.63, 5.22, 9.12], [-9.64, 3.12, 8.94], [-11.56, 6.25, 10.88], [-9.64, 4.16, 10.87], [-9.63, 2.09, 10.87], [-9.64, 6.25, 10.91], [-11.56, 3.13, 12.65], [-9.63, 1.04, 12.65], [-9.63, 5.21, 12.65], [-9.63, 3.13, 12.65], [-11.56, 6.25, 14.45], [-9.63, 4.17, 14.45], [-9.63, 2.08, 14.45], [-9.63, 6.25, 14.45], [-11.56, 3.13, 16.26], [-9.63, 1.04, 16.26], [-9.63, 5.21, 16.26], [-9.63, 3.13, 16.26], [-11.56, 6.25, 18.06], [-9.63, 4.17, 18.06], [-9.63, 2.08, 18.06], [-9.63, 6.25, 18.06], [-11.56, 3.13, 19.87], [-9.63, 1.04, 19.87], [-9.63, 5.21, 19.87], [-9.63, 3.13, 19.87], [-11.56, 6.25, 21.67], [-9.63, 4.17, 21.67], [-9.63, 2.08, 21.67], [-9.63, 6.25, 21.67], [-11.56, 3.13, 23.48], [-9.63, 1.04, 23.48], [-9.63, 5.21, 23.48], [-9.63, 3.13, 23.48], [-11.56, 0.02, 25.25], [-9.65, 4.15, 25.26], [-9.68, 2.09, 25.25], [-9.63, 6.24, 25.27], [-11.55, 3.14, 27.14], [-9.51, 1.01, 26.99], [-9.67, 5.14, 27.05], [-9.63, 3.12, 27.11], [-11.42, 0.26, 28.92], [-9.83, 4.28, 29.06], [-9.38, 2.02, 28.79], [-9.45, 6.24, 28.7], [-7.71, 6.25, 7.19], [-5.79, 4.4, 7.24], [-5.78, 1.85, 7.24], [-5.79, 6.25, 7.48], [-7.71, 3.12, 8.97], [-5.8, 1.03, 9.12], [-5.78, 5.22, 9.12], [-5.79, 3.12, 8.94], [-7.71, 6.25, 10.88], [-5.79, 4.16, 10.87], [-5.78, 2.09, 10.87], [-5.79, 6.25, 10.91], [-7.71, 3.13, 12.65], [-5.78, 1.04, 12.65], [-5.78, 5.21, 12.65], [-5.78, 3.13, 12.65], [-7.71, 6.25, 14.45], [-5.78, 4.17, 14.45], [-5.78, 2.08, 14.45], [-5.78, 6.25, 14.45], [-7.71, 3.13, 16.26], [-5.78, 1.04, 16.26], [-5.78, 5.21, 16.26], [-5.78, 3.13, 16.26], [-7.71, 6.25, 18.06], [-5.78, 4.17, 18.06], [-5.78, 2.08, 18.06], [-5.78, 6.25, 18.06], [-7.71, 3.13, 19.87], [-5.78, 1.04, 19.87], [-5.78, 5.21, 19.87], [-5.78, 3.13, 19.87], [-7.71, 6.25, 21.67], [-5.78, 4.17, 21.67], [-5.78, 2.08, 21.67], [-5.78, 6.25, 21.67], [-7.71, 3.13, 23.48], [-5.78, 1.04, 23.48], [-5.78, 5.21, 23.48], [-5.78, 3.13, 23.48], [-7.7, 6.19, 25.24], [-5.77, 4.09, 25.2], [-5.79, 2.02, 25.28], [-5.77, 6.19, 25.23], [-7.69, 3.09, 27.03], [-5.77, 0.92, 27.01], [-5.69, 5.03, 26.97], [-5.79, 2.97, 27.05], [-7.64, 5.56, 28.55], [-5.57, 3.95, 28.84], [-6.33, 1.56, 29.0], [-5.83, 5.96, 28.62], [-3.86, 6.25, 7.19], [-1.94, 4.4, 7.24], [-1.93, 1.85, 7.24], [-1.94, 6.25, 7.48], [-3.86, 3.12, 8.97], [-1.94, 1.03, 9.12], [-1.93, 5.22, 9.12], [-1.93, 3.12, 8.94], [-3.86, 6.25, 10.88], [-1.94, 4.16, 10.87], [-1.92, 2.09, 10.87], [-1.93, 6.25, 10.91], [-3.85, 3.13, 12.65], [-1.93, 1.04, 12.65], [-1.93, 5.21, 12.65], [-1.93, 3.13, 12.65], [-3.85, 6.25, 14.45], [-1.93, 4.17, 14.45], [-1.93, 2.08, 14.45], [-1.93, 6.25, 14.45], [-3.85, 3.13, 16.26], [-1.93, 1.04, 16.26], [-1.93, 5.21, 16.26], [-1.93, 3.13, 16.26], [-3.85, 6.25, 18.06], [-1.93, 4.17, 18.06], [-1.93, 2.08, 18.06], [-1.93, 6.25, 18.06], [-3.85, 3.13, 19.87], [-1.93, 1.04, 19.87], [-1.93, 5.21, 19.87], [-1.93, 3.13, 19.87], [-3.85, 6.25, 21.67], [-1.93, 4.17, 21.67], [-1.93, 2.08, 21.67], [-1.93, 6.25, 21.67], [-3.85, 3.13, 23.48], [-1.93, 1.04, 23.48], [-1.93, 5.21, 23.48], [-1.93, 3.13, 23.48], [-3.85, 0.02, 25.21], [-1.88, 4.21, 25.3], [-1.91, 2.13, 25.24], [-1.92, 0.05, 25.28], [-3.86, 3.04, 27.08], [-1.88, 1.17, 27.04], [-2.1, 5.29, 27.03], [-1.93, 3.24, 27.14], [-4.01, 0.06, 28.75], [-1.82, 4.47, 28.96], [-2.11, 2.18, 28.89], [-2.06, 0.17, 28.73], [-0.01, 6.25, 7.19], [-13.49, 4.4, 7.24], [-13.49, 1.85, 7.24], [-13.5, 6.25, 7.48], [-0.01, 3.12, 8.97], [-13.5, 1.03, 9.12], [-13.49, 5.22, 9.12], [-13.49, 3.12, 8.94], [-0.0, 6.25, 10.88], [-13.49, 4.16, 10.87], [-13.48, 2.09, 10.87], [-13.49, 6.25, 10.91], [0.0, 3.13, 12.65], [-13.49, 1.04, 12.65], [-13.49, 5.21, 12.65], [-13.49, 3.13, 12.65], [0.0, 6.25, 14.45], [-13.49, 4.17, 14.45], [-13.49, 2.08, 14.45], [-13.49, 6.25, 14.45], [0.0, 3.13, 16.26], [-13.49, 1.04, 16.26], [-13.49, 5.21, 16.26], [-13.49, 3.13, 16.26], [0.0, 6.25, 18.06], [-13.49, 4.17, 18.06], [-13.49, 2.08, 18.06], [-13.49, 6.25, 18.06], [0.0, 3.13, 19.87], [-13.49, 1.04, 19.87], [-13.49, 5.21, 19.87], [-13.49, 3.13, 19.87], [0.0, 6.25, 21.67], [-13.49, 4.17, 21.67], [-13.49, 2.08, 21.67], [-13.49, 6.25, 21.67], [0.0, 3.13, 23.48], [-13.49, 1.04, 23.48], [-13.49, 5.21, 23.48], [-13.49, 3.13, 23.48], [-15.41, 0.05, 25.27], [-13.56, 4.22, 25.31], [-13.41, 2.15, 25.23], [-13.48, 0.07, 25.28], [-15.41, 3.28, 27.19], [-13.57, 1.19, 27.02], [-13.38, 5.33, 27.05], [-13.49, 3.27, 27.14], [-0.06, 0.28, 28.95], [-13.52, 4.53, 29.0], [-13.43, 2.22, 28.86], [-13.44, 0.23, 28.71], [-2.93, 3.58, 40.52], [-5.46, 5.2, 40.54], [-5.46, 1.97, 40.53], [-2.92, 0.46, 40.81], [-6.3, 0.45, 38.23], [-3.69, 5.21, 38.24], [-3.69, 1.96, 38.24], [-6.21, 3.58, 38.24], [-2.9, 3.58, 35.88], [-5.44, 5.14, 35.88], [-5.44, 2.01, 35.88], [-2.92, 0.45, 35.88], [-6.3, 0.51, 33.48], [-3.82, 5.3, 33.33], [-3.67, 2.05, 33.62], [-6.19, 3.66, 33.32], [-2.78, 3.58, 31.27], [-5.91, 5.55, 30.89], [-5.06, 2.03, 31.21], [-2.51, 0.35, 30.89], [-8.07, 3.58, 40.52], [-10.6, 5.2, 40.54], [-10.6, 1.97, 40.53], [-8.06, 0.46, 40.81], [-11.43, 0.45, 38.23], [-8.83, 5.21, 38.24], [-8.82, 1.96, 38.24], [-11.35, 3.58, 38.24], [-8.03, 3.58, 35.88], [-10.58, 5.14, 35.88], [-10.57, 2.01, 35.88], [-8.06, 0.45, 35.88], [-11.36, 0.55, 33.57], [-8.84, 5.12, 33.38], [-8.8, 2.04, 33.54], [-11.36, 3.54, 33.66], [-7.86, 3.14, 30.99], [-11.05, 5.11, 31.38], [-10.7, 2.26, 31.16], [-8.73, 0.3, 30.78], [-13.21, 3.58, 40.52], [-0.32, 5.2, 40.54], [-0.32, 1.97, 40.53], [-13.2, 0.46, 40.81], [-1.16, 0.45, 38.23], [-13.97, 5.21, 38.24], [-13.96, 1.96, 38.24], [-1.08, 3.58, 38.24], [-13.17, 3.58, 35.88], [-0.3, 5.14, 35.88], [-0.3, 2.01, 35.88], [-13.19, 0.45, 35.88], [-1.11, 0.41, 33.53], [-13.91, 5.15, 33.56], [-14.01, 1.93, 33.61], [-1.09, 3.57, 33.63], [-13.23, 3.38, 31.32], [-0.18, 4.94, 31.28], [-0.29, 2.09, 31.2], [-13.36, 0.41, 30.89]], "relaxed_positions_A": [[-11.57, 6.25, 7.19], [-9.64, 4.4, 7.24], [-9.63, 1.85, 7.24], [-9.64, 6.25, 7.48], [-11.57, 3.12, 8.97], [-9.65, 1.03, 9.12], [-9.63, 5.22, 9.12], [-9.64, 3.12, 8.94], [-11.56, 6.25, 10.88], [-9.64, 4.16, 10.87], [-9.63, 2.09, 10.87], [-9.64, 6.25, 10.91], [-11.56, 3.13, 12.65], [-9.63, 1.04, 12.65], [-9.63, 5.21, 12.65], [-9.63, 3.13, 12.65], [-11.56, 6.25, 14.45], [-9.63, 4.17, 14.45], [-9.63, 2.08, 14.45], [-9.63, 6.25, 14.45], [-11.56, 3.13, 16.26], [-9.63, 1.04, 16.26], [-9.63, 5.21, 16.26], [-9.63, 3.13, 16.26], [-11.56, 6.25, 18.06], [-9.63, 4.17, 18.06], [-9.63, 2.08, 18.06], [-9.63, 6.25, 18.06], [-11.56, 3.13, 19.87], [-9.63, 1.04, 19.87], [-9.63, 5.21, 19.87], [-9.63, 3.13, 19.87], [-11.56, 6.25, 21.67], [-9.63, 4.17, 21.67], [-9.63, 2.08, 21.67], [-9.63, 6.25, 21.67], [-11.56, 3.13, 23.48], [-9.63, 1.04, 23.48], [-9.63, 5.21, 23.48], [-9.63, 3.13, 23.48], [-11.56, 0.02, 25.27], [-9.63, 4.16, 25.26], [-9.66, 2.09, 25.27], [-9.64, 6.24, 25.27], [-11.55, 3.14, 27.19], [-9.57, 1.0, 27.01], [-9.67, 5.13, 27.08], [-9.62, 3.1, 27.12], [-11.42, 0.24, 29.02], [-9.85, 4.28, 29.13], [-9.37, 2.01, 28.82], [-9.47, 6.23, 28.72], [-7.71, 6.25, 7.19], [-5.79, 4.4, 7.24], [-5.78, 1.85, 7.24], [-5.79, 6.25, 7.48], [-7.71, 3.12, 8.97], [-5.8, 1.03, 9.12], [-5.78, 5.22, 9.12], [-5.79, 3.12, 8.94], [-7.71, 6.25, 10.88], [-5.79, 4.16, 10.87], [-5.78, 2.09, 10.87], [-5.79, 6.25, 10.91], [-7.71, 3.13, 12.65], [-5.78, 1.04, 12.65], [-5.78, 5.21, 12.65], [-5.78, 3.13, 12.65], [-7.71, 6.25, 14.45], [-5.78, 4.17, 14.45], [-5.78, 2.08, 14.45], [-5.78, 6.25, 14.45], [-7.71, 3.13, 16.26], [-5.78, 1.04, 16.26], [-5.78, 5.21, 16.26], [-5.78, 3.13, 16.26], [-7.71, 6.25, 18.06], [-5.78, 4.17, 18.06], [-5.78, 2.08, 18.06], [-5.78, 6.25, 18.06], [-7.71, 3.13, 19.87], [-5.78, 1.04, 19.87], [-5.78, 5.21, 19.87], [-5.78, 3.13, 19.87], [-7.71, 6.25, 21.67], [-5.78, 4.17, 21.67], [-5.78, 2.08, 21.67], [-5.78, 6.25, 21.67], [-7.71, 3.13, 23.48], [-5.78, 1.04, 23.48], [-5.78, 5.21, 23.48], [-5.78, 3.13, 23.48], [-7.7, 6.21, 25.29], [-5.78, 4.1, 25.22], [-5.8, 2.01, 25.29], [-5.77, 6.19, 25.25], [-7.69, 3.08, 27.08], [-5.74, 0.96, 27.08], [-5.72, 5.05, 27.0], [-5.79, 3.0, 27.05], [-7.66, 5.58, 28.6], [-5.6, 3.93, 28.87], [-6.34, 1.5, 29.14], [-5.84, 5.94, 28.67], [-3.86, 6.25, 7.19], [-1.94, 4.4, 7.24], [-1.93, 1.85, 7.24], [-1.94, 6.25, 7.48], [-3.86, 3.12, 8.97], [-1.94, 1.03, 9.12], [-1.93, 5.22, 9.12], [-1.93, 3.12, 8.94], [-3.86, 6.25, 10.88], [-1.94, 4.16, 10.87], [-1.92, 2.09, 10.87], [-1.93, 6.25, 10.91], [-3.85, 3.13, 12.65], [-1.93, 1.04, 12.65], [-1.93, 5.21, 12.65], [-1.93, 3.13, 12.65], [-3.85, 6.25, 14.45], [-1.93, 4.17, 14.45], [-1.93, 2.08, 14.45], [-1.93, 6.25, 14.45], [-3.85, 3.13, 16.26], [-1.93, 1.04, 16.26], [-1.93, 5.21, 16.26], [-1.93, 3.13, 16.26], [-3.85, 6.25, 18.06], [-1.93, 4.17, 18.06], [-1.93, 2.08, 18.06], [-1.93, 6.25, 18.06], [-3.85, 3.13, 19.87], [-1.93, 1.04, 19.87], [-1.93, 5.21, 19.87], [-1.93, 3.13, 19.87], [-3.85, 6.25, 21.67], [-1.93, 4.17, 21.67], [-1.93, 2.08, 21.67], [-1.93, 6.25, 21.67], [-3.85, 3.13, 23.48], [-1.93, 1.04, 23.48], [-1.93, 5.21, 23.48], [-1.93, 3.13, 23.48], [-3.85, -0.0, 25.24], [-1.85, 4.21, 25.31], [-1.96, 2.13, 25.25], [-1.93, 0.04, 25.28], [-3.86, 3.05, 27.1], [-1.86, 1.14, 27.05], [-2.13, 5.27, 27.06], [-1.94, 3.22, 27.15], [-4.02, 0.01, 28.84], [-1.8, 4.45, 29.0], [-2.14, 2.15, 28.91], [-2.07, 0.15, 28.74], [-0.01, 6.25, 7.19], [-13.49, 4.4, 7.24], [-13.49, 1.85, 7.24], [-13.5, 6.25, 7.48], [-0.01, 3.12, 8.97], [-13.5, 1.03, 9.12], [-13.49, 5.22, 9.12], [-13.49, 3.12, 8.94], [-0.0, 6.25, 10.88], [-13.49, 4.16, 10.87], [-13.48, 2.09, 10.87], [-13.49, 6.25, 10.91], [0.0, 3.13, 12.65], [-13.49, 1.04, 12.65], [-13.49, 5.21, 12.65], [-13.49, 3.13, 12.65], [0.0, 6.25, 14.45], [-13.49, 4.17, 14.45], [-13.49, 2.08, 14.45], [-13.49, 6.25, 14.45], [0.0, 3.13, 16.26], [-13.49, 1.04, 16.26], [-13.49, 5.21, 16.26], [-13.49, 3.13, 16.26], [0.0, 6.25, 18.06], [-13.49, 4.17, 18.06], [-13.49, 2.08, 18.06], [-13.49, 6.25, 18.06], [0.0, 3.13, 19.87], [-13.49, 1.04, 19.87], [-13.49, 5.21, 19.87], [-13.49, 3.13, 19.87], [0.0, 6.25, 21.67], [-13.49, 4.17, 21.67], [-13.49, 2.08, 21.67], [-13.49, 6.25, 21.67], [0.0, 3.13, 23.48], [-13.49, 1.04, 23.48], [-13.49, 5.21, 23.48], [-13.49, 3.13, 23.48], [-15.41, 0.05, 25.3], [-13.52, 4.23, 25.32], [-13.46, 2.15, 25.24], [-13.48, 0.06, 25.28], [-15.42, 3.27, 27.21], [-13.54, 1.19, 27.05], [-13.4, 5.31, 27.08], [-13.49, 3.26, 27.14], [-0.08, 0.27, 29.01], [-13.52, 4.54, 29.06], [-13.44, 2.22, 28.89], [-13.45, 0.23, 28.75], [-2.87, 3.59, 40.64], [-5.4, 5.2, 40.65], [-5.4, 1.97, 40.65], [-2.86, 0.46, 40.93], [-6.24, 0.46, 38.34], [-3.63, 5.21, 38.36], [-3.63, 1.96, 38.36], [-6.15, 3.59, 38.36], [-2.84, 3.58, 36.0], [-5.38, 5.15, 36.0], [-5.38, 2.02, 36.0], [-2.86, 0.46, 36.0], [-6.28, 0.5, 33.59], [-3.79, 5.33, 33.45], [-3.64, 2.05, 33.75], [-6.16, 3.68, 33.4], [-2.8, 3.6, 31.37], [-6.01, 5.52, 30.94], [-5.02, 1.95, 31.34], [-2.49, 0.32, 30.92], [-8.01, 3.59, 40.64], [-10.54, 5.2, 40.65], [-10.54, 1.97, 40.65], [-8.0, 0.46, 40.93], [-11.37, 0.46, 38.34], [-8.77, 5.21, 38.36], [-8.76, 1.96, 38.36], [-11.29, 3.59, 38.36], [-7.97, 3.58, 36.0], [-10.52, 5.15, 36.0], [-10.51, 2.02, 36.0], [-8.0, 0.46, 36.0], [-11.3, 0.57, 33.67], [-8.83, 5.16, 33.49], [-8.76, 2.04, 33.66], [-11.33, 3.53, 33.78], [-7.79, 3.03, 31.1], [-11.13, 5.11, 31.48], [-10.65, 2.31, 31.26], [-8.84, 0.26, 30.82], [-13.15, 3.59, 40.64], [-0.26, 5.2, 40.65], [-0.26, 1.97, 40.65], [-13.14, 0.46, 40.93], [-1.1, 0.46, 38.34], [-13.91, 5.21, 38.36], [-13.9, 1.96, 38.36], [-1.01, 3.59, 38.36], [-13.11, 3.58, 36.0], [-0.24, 5.15, 36.0], [-0.24, 2.02, 36.0], [-13.13, 0.46, 36.0], [-1.11, 0.4, 33.62], [-13.86, 5.16, 33.65], [-13.98, 1.92, 33.7], [-1.07, 3.56, 33.75], [-13.25, 3.34, 31.38], [-0.19, 4.94, 31.38], [-0.32, 2.08, 31.3], [-13.39, 0.42, 30.93]], "largest_force_eV_per_A": 0.064}, "notes_on_the_results": {"known_limit": "Against measurements of liquid metals on crystals with a gap, this method's works of separation did worse than predicting no change. They are those of ideal, clean faces, and can be many times the measured ones, above all on diamond, SiC and nitrides. "}, "run_times": ["structure search with the learned potential PET-MAD and D3 (268 atoms): 433 s on 16 vCPUs (Intel Xeon).", "r²SCAN+rVV10 potentials and edges of a bulk crystal in our DFT code (4 atoms): 4 s on 16 vCPUs (AMD EPYC).", "HSE06 band edges of a bulk crystal in our DFT code (4 atoms): 6 s on 16 vCPUs (AMD EPYC).", "r²SCAN+rVV10 relaxation of a slab in our DFT code, 3 runs (60 to 268 atoms): 116 to 1,123 s each on 16 vCPUs (Intel Xeon).", "r²SCAN+rVV10 single point of a slab in our DFT code, 3 runs (60 to 268 atoms): 67 to 666 s each on 16 vCPUs (AMD EPYC, Intel Xeon)."]}